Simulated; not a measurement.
{"formula": "Gd(CO3)F", "space_group": "P-62m", "property": "magnetic ground state among collinear orders", "method": {"name": "r²SCAN", "program": "dft", "known_error": "On compounds whose moments are Gd's in our tests, it told rightly whether a magnet has a net moment or is an antiferromagnet in 74 of 88, and gave a net moment to 14 of the 68 antiferromagnets. Its competing phases and elements may have used any of our builds. Put on one zero, their energies agreed within 0.13 meV per atom in nine of ten, but about one magnetic run in fifty ended in another state."}, "notes": ["The moments are spins alone, and a site's is that within a sphere whose radius is about 0.4 of its atom's shortest bond.", "The gap in r²SCAN is typically 20 to 30% too narrow, by our tests."], "caution": "Some of these results are doubtful; see the notes after them.", "structure": {"cell": {"a": 6.969, "c": 4.794}, "sites": [["Gd", "3f", 0.3243, 0, 0], ["C", "3g", 0.6033, 0, 0.5], ["O", "3g", 0.4182, 0, 0.5], ["O", "6i", 0.6902, 0, 0.2658], ["F", "1a", 0, 0, 0], ["F", "2c", "1/3", "2/3", 0]], "relaxed_in": "r²SCAN", "starting_structure": "a guess, made by putting other elements into another crystal's structure, and relaxing or resizing it with learned potentials"}, "values": {"magnetic_order": "ferromagnetic", "kind_of_order_is_decided_in_this_method": false, "net_moment_μB_per_formula_unit": 7.0, "magnetisation_T": 1.21, "site_moments_μB": {"Gd": 6.87}, "list_of_orders": [{"order": "spins opposed in none of the Gd–Gd pairs at 3.91 Å, none at 4.08 Å, all at 4.79 Å and none at 6.97 Å", "energy_meV_per_magnetic_atom": -0.2}, {"order": "spins opposed in none of the Gd–Gd pairs at 3.91 Å, 2/3 at 4.08 Å, all at 4.79 Å and 2/3 at 6.97 Å", "energy_meV_per_magnetic_atom": 0.0}, {"order": "parallel spins", "energy_meV_per_magnetic_atom": 0}, {"order": "spins opposed in none of the Gd–Gd pairs at 3.91 Å, 2/3 at 4.08 Å, none at 4.79 Å and 2/3 at 6.97 Å", "energy_meV_per_magnetic_atom": 0.2}]}, "ground_state": {"method": "r²SCAN", "program": "dft", "energy_above_hull_meV_per_atom": 5}, "notes_on_the_results": {"notes": ["By their coarse meshes of k-points, the list's energies can be several meV off.", "The lowest orders that were compared lie within 1 meV per magnetic atom of each other, so in this method the crystal would order only below about 10 K, if at all, unless other pairs of spins couple more strongly.", "The magnetic order is undecided, since the lowest states are too close to rank with confidence. One of them has opposed spins and no net moment, and the values are for another. The pairs that O bridges at over 140° are Gd–O–Gd at 4.79 Å (149°).", "No state is clearly lower than this one, of those found from nine collinear starts. The list's distances and energies, per Gd, are from rougher runs with fewer k-points, on the structure relaxed from parallel spins. With the full k-points, and relaxed only where that promised a gain, the best other state lies 0.2 meV per Gd lower. That is so slight that parallel spins are shown by convention. The gap depends on the order: in r²SCAN and on the same k-points, another state, with opposed spins and no net moment, has a gap that is 0.05 eV wider. The list leaves out further states, from +0.2 up."]}}